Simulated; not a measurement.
{"series": "Pairs of La on a site of Hf with a defect on a site of Hf in polar orthorhombic HfO2, at the charge -2", "what_changes": "the partner", "about": "These values are gathered from the members' own records, and the series may have further members that aren't given here. A pair of members is compared in the methods that have both. The methods disagree on it if two put it in opposite orders, each by more than any stated margin, and it's otherwise too close to tell if one is within that margin. Signs are counted likewise. A percentage is null where the mean size is within the margin. Agreement between methods doesn't show that they're right.", "quantities": [{"quantity": "the relaxation volume with the Fermi level tied to the valence band's edge, in Å³", "methods_and_checks": ["Plane-wave PAW DFT, from supercells' stresses, with each method on its own lattice. Against measurements, and as a share of their mean size, HSE06 missed the volumes of 12 dopants in Si, Ge, GaAs and diamond by 20% on average, the pressure shifts of 16 levels in Si, Ge, GaAs and InP by 19%, and the traceless dipoles of 6 defects in Si and diamond by 26%, with every clear sign right. Most of those levels' shifts are largely the band's own. No other host was checked, and so no oxide or nitride."], "members": [{"member": "Al on a site of Hf", "HSE06": 10.1, "DD-r²SCAN": 10.0, "r²SCAN": 10.1}, {"member": "La on a site of Hf", "note": "In the search this pair lay above its separated parts at every Fermi level, so it isn't bound, and would last only while they can't move.", "HSE06": 29.5, "DD-r²SCAN": 29.8, "r²SCAN": 30.0}, {"member": "Y on a site of Hf", "note": "In the search this pair lay above its separated parts at every Fermi level, so it isn't bound, and would last only while they can't move.", "HSE06": 22.2, "DD-r²SCAN": 22.6, "r²SCAN": 22.7}], "agreement": {"margin": 0.7, "all methods": {"on_each_member's_sign": {"agree": 3, "disagree": 0}, "on_each_pair's_order": {"agree": 3, "disagree": 0}}, "DD-r²SCAN against HSE06": {"on_each_member's_sign": {"agree": 3, "disagree": 0}, "on_each_pair's_order": {"agree": 3, "disagree": 0}, "mean_difference": 0.2, "mean_absolute_difference_as_percent_of_the_mean_size": 1.3, "mean_absolute_difference_in_changes_between_members_as_percent_of_their_mean_size": 2.6}, "r²SCAN against HSE06": {"on_each_member's_sign": {"agree": 3, "disagree": 0}, "on_each_pair's_order": {"agree": 3, "disagree": 0}, "mean_difference": 0.333, "mean_absolute_difference_as_percent_of_the_mean_size": 1.6, "mean_absolute_difference_in_changes_between_members_as_percent_of_their_mean_size": 2.6}}}]}